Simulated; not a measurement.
{"material": "Fddd Sc₂S₃(001) on I-42d CuBSe₂(101)", "family": "junctions of semiconductors and insulators", "design": {"substrate": "CuBSe2", "film": "Sc2S3", "fit": 1}, "method": "One abrupt interface between two stoichiometric slabs in vacuum, at 0 K, with the film strained to the substrate. Indices are on the axes of each space group's standard setting. Each crystal was relaxed beforehand in r²SCAN+rVV10 in VASP. The learned potential PET-MAD ranked its faces and endings, and with D3 chose the arrangement, and but for magnetic metals and some other magnets set the film's thinning and inner displacements and each slab's far face, which DFT holds as they are. r²SCAN+rVV10 in our DFT code (PAW, 480 eV, dipole correction) relaxed up to 6 Å on each side of the interface, and the same atoms of each slab alone, for up to three pairs of endings. The values are those of the pair with the highest work of separation less the cost of its two cuts, which is the potential's less what the bare slabs gain in DFT. Band edges are those of the unstrained bulk crystals in HSE06, plus any spin–orbit shift from r²SCAN in VASP, lined up by the atoms' potentials in each slab's middle, and followed to the interface along any field there.", "check_against_measurements": {"summary": "The valence offsets were compared with published measurements on 103 pairs, whatever face was measured, and the conduction offsets on 40, many of them derived from measured gaps. They were 0.91 and 0.93 eV off (root mean square). Half of the valence offsets were within 0.38 eV, but 19 missed by over 1 eV, and the worst by 3.9 eV. Sorted afterwards, those with a face that is said to be made neutral by a partly filled plane, or with a warning of a field, did no better than predicting no change, and those with a gap of over 6 eV were about 1.2 eV off. The work and the dipole are unchecked. About a fifth of the library was added after this comparison: most of its magnets, ordered alloys and semimetals, every crystal of over 24 atoms, and those with Pr, Nd or a noble gas.", "properties": {"valence offset": {"bar": "missed, with a mean error in a change of 0.92 eV, against a bar of 0.35 and 1.76 for predicting no change", "least_change_taken_as_resolved": "0.95 eV"}, "conduction offset": {"bar": "missed, with a mean error in a change of 0.70 eV, against a bar of 0.35 and 1.42 for predicting no change", "least_change_taken_as_resolved": "0.95 eV"}}}, "known_limit": "Our DFT code often warns that a k-mesh, which is shifted off Γ, lacks the crystal's symmetry. For 107 bulk crystals with that warning, the HSE06 gaps were within 0.1 eV of VASP's. Its effect on the slabs is untested.", "warnings": ["Nothing tests how far the two crystals would react in time, or whether this interface could be grown. Other faces, endings or oxygen contents can give very different values."], "caution": "Some of these results are doubtful; see the notes after them.", "substrate": {"formula": "CuBSe2", "space_group": "I-42d", "lattice_lengths_A": [5.273, 5.273, 9.643], "face": "(101)", "cells_in_the_ending": 1, "outer_planes_before_relaxing": "Cu, Se at 0.6 Å, Cu at 1.2 Å, Se at 1.9 Å", "on_the_relaxed_bare_face": "each element's outermost atom lies at a depth of 0.0 Å for Se, 0.3 Å for Cu and 1.9 Å for B", "hse06_gap_eV": 2.34, "r2scan_rvv10_gap_without_spin_orbit_coupling_eV": 1.66, "spin_orbit_coupling_included": true, "bare_ionisation_energy_eV": 5.24, "bare_electron_affinity_eV": 2.9}, "film": {"formula": "Sc2S3", "space_group": "Fddd", "lattice_lengths_A": [7.385, 10.382, 22.053], "face": "(001)", "cells_in_the_ending": 1, "outer_planes_before_relaxing": "ScS₂, Sc₂S₂ at 1.8 Å", "on_the_relaxed_bare_face": "each element's outermost atom lies at a depth of 0.0 Å for S and 0.3 Å for Sc", "note": "The lattice lengths are the unstrained crystal's, and the bare levels the strained film's.", "hse06_gap_eV": 1.93, "r2scan_rvv10_gap_without_spin_orbit_coupling_eV": 1.31, "spin_orbit_coupling_included": false, "bare_ionisation_energy_eV": 6.04, "bare_electron_affinity_eV": 4.11}, "fit": "3 cells of Sc₂S₃(001) on 4 of CuBSe₂(101), with [010] along [010], in 115.9 Å² and 248 atoms; the film is strained by +1.6% and −0.8% in the plane and +0.1% along its normal", "values": {"valence_offset_eV": -0.98, "conduction_offset_eV": -1.39, "work_of_separation_J_per_m2": 0.68, "shortest_distance_across_A": 2.17, "interface_dipole_eV": -0.18, "alignment": "staggered (type II), with the lower conduction edge in Sc₂S₃ and the higher valence edge in CuBSe₂"}, "standard_errors": {}, "definitions": {"valence_offset_eV": "The film's valence edge less the substrate's.", "conduction_offset_eV": "The film's conduction edge less the substrate's.", "work_of_separation_J_per_m2": "The energy to part the interface into two relaxed slabs, with the film still strained.", "shortest_distance_across_A": "The shortest distance between an atom of the substrate and one of the film.", "interface_dipole_eV": "How far joining raises the film's levels against the substrate's, from where a common vacuum level puts them."}, "search": ["the learned potential PET-MAD, with D3's dispersion, relaxed 32 placings of 2 pairs of endings, and has a work of separation of 0.75 J/m² for this one", "CuBSe₂ ends, before relaxing and in one cell of its face, in Cu, Se at 0.6 Å, Cu at 1.2 Å, Se at 1.9 Å", "Sc₂S₃ ends, before relaxing and in one cell of its face, in ScS₂, Sc₂S₂ at 1.8 Å"], "other_endings": ["in the same DFT with CuBSe₂ ending in Se, B at 0.4 Å, Se at 0.9 Å, B at 1.5 Å, which ranks 0.35 J/m² behind: valence offset −0.55 eV, conduction offset −0.96 eV, dipole −0.25 eV and work of separation 0.33 J/m², with a bare ionisation energy of 5.74 eV for CuBSe₂ and S–B nearest across (its joined cell's furthest atom, of B, moved 0.98 Å)"], "bonding": "shortest distance across 2.17 Å (S–Cu, the film's atom first); contacts within 1.17 times their covalent radii and 0.7 Å of both atoms' shortest: S–Cu 4.3 per nm² at 2.17–2.31 Å, Sc–Se 2.6 per nm² at 2.68–3.11 Å, Sc–Cu 0.9 per nm² at 2.71 Å", "structure": {"cell_A": [[10.547, 0.0, 0.0], [5.273, 10.991, 0.0], [0.0, 0.0, 53.76]], "symbols": "Se B Se B Se Cu Se Cu Se B Se B Se Cu Se Cu Se B Se B Se Cu Se Cu Se B Se B Se Cu Se Cu Se B Se B Se Cu Se Cu Se B Se B Se Cu Se Cu Se B Se B Se Cu Se Cu Se B Se B Se Cu Se Cu Se B Se B Se Cu Se Cu Se B Se B Se Cu Se Cu Se B Se B Se Cu Se Cu Se B Se B Se Cu Se Cu Se B Se B Se Cu Se Cu Se B Se B Se Cu Se Cu Se B Se B Se Cu Se Cu Se B Se B Se Cu Se Cu Sc S S Sc S S Sc S S Sc Sc S S Sc S S Sc S S Sc Sc S S Sc S S Sc S S Sc Sc S S Sc S S Sc S S Sc Sc S S Sc S S Sc S S Sc Sc S S Sc S S Sc S S Sc Sc S S Sc S S Sc S S Sc Sc S S Sc S S Sc S S Sc Sc S S Sc S S Sc S S Sc Sc S S Sc S S Sc S S Sc Sc S S Sc S S Sc S S Sc Sc S S Sc S S Sc S S Sc", "substrate_atoms": 128, "positions_from_the_learned_potential_A": [[3.92, 0.52, 7.16], [2.93, 1.99, 8.04], [3.73, 3.81, 7.85], [10.54, 10.91, 8.57], [1.24, 1.63, 8.97], [5.22, 3.47, 9.7], [6.84, 5.07, 10.33], [2.64, 1.29, 10.86], [3.95, 3.1, 11.68], [2.63, 4.66, 12.05], [1.08, 0.86, 12.62], [5.27, 2.55, 13.2], [6.59, 4.12, 13.56], [2.64, 0.44, 14.36], [4.2, 2.13, 14.93], [2.64, 3.82, 15.51], [1.32, 0.13, 16.3], [5.27, 1.7, 16.67], [6.35, 3.39, 17.25], [5.27, 5.08, 17.83], [3.96, 1.16, 18.19], [2.64, 2.97, 18.98], [4.2, 4.67, 19.6], [5.23, 0.8, 20.15], [11.8, 2.68, 20.87], [5.26, 4.22, 21.36], [3.63, 0.44, 21.86], [2.49, 2.16, 22.41], [3.87, 3.66, 22.9], [0.05, 0.04, 23.23], [1.52, 1.58, 24.13], [4.7, 2.37, 24.78], [6.56, 6.02, 7.16], [5.56, 7.49, 8.04], [6.36, 9.31, 7.85], [7.9, 5.41, 8.57], [3.87, 7.13, 8.97], [7.85, 8.97, 9.7], [9.48, 10.56, 10.33], [5.28, 6.79, 10.86], [6.59, 8.59, 11.68], [5.27, 10.15, 12.05], [3.71, 6.36, 12.62], [7.91, 8.05, 13.2], [9.23, 9.62, 13.56], [5.27, 5.93, 14.36], [6.83, 7.62, 14.93], [5.27, 9.31, 15.51], [3.96, 5.62, 16.3], [7.91, 7.2, 16.67], [8.99, 8.89, 17.25], [7.91, 10.58, 17.83], [6.59, 6.65, 18.19], [5.27, 8.46, 18.98], [6.83, 10.15, 19.55], [7.87, 6.31, 20.16], [4.0, 8.12, 20.9], [7.92, 9.7, 21.27], [6.45, 5.84, 21.98], [5.36, 7.54, 22.4], [6.65, 9.13, 22.81], [2.82, 5.7, 23.56], [4.56, 7.15, 24.19], [8.2, 8.7, 24.51], [9.19, 0.52, 7.16], [8.2, 1.99, 8.04], [9.0, 3.81, 7.85], [5.27, 10.91, 8.57], [6.51, 1.63, 8.97], [10.49, 3.47, 9.7], [12.11, 5.07, 10.33], [7.91, 1.29, 10.86], [9.23, 3.1, 11.68], [7.91, 4.66, 12.05], [6.35, 0.86, 12.62], [10.55, 2.55, 13.2], [11.86, 4.12, 13.56], [7.91, 0.44, 14.36], [9.47, 2.13, 14.93], [7.91, 3.82, 15.51], [6.59, 0.13, 16.3], [10.55, 1.7, 16.67], [11.62, 3.39, 17.25], [10.55, 5.08, 17.83], [9.23, 1.16, 18.19], [7.91, 2.97, 18.98], [9.47, 4.67, 19.57], [10.53, 0.83, 20.16], [6.5, 2.66, 20.86], [10.51, 4.24, 21.33], [8.88, 0.47, 21.82], [7.68, 2.16, 22.45], [9.07, 3.76, 22.81], [5.39, 0.16, 23.29], [6.86, 1.65, 24.24], [9.84, 2.28, 24.45], [11.83, 6.02, 7.16], [10.84, 7.49, 8.04], [11.64, 9.31, 7.85], [2.63, 5.41, 8.57], [9.15, 7.13, 8.97], [13.13, 8.97, 9.7], [14.75, 10.56, 10.33], [10.55, 6.79, 10.86], [11.86, 8.59, 11.68], [10.54, 10.15, 12.05], [8.99, 6.36, 12.62], [13.18, 8.05, 13.2], [14.5, 9.62, 13.56], [10.55, 5.93, 14.36], [12.11, 7.62, 14.93], [10.55, 9.31, 15.51], [9.23, 5.62, 16.3], [13.18, 7.2, 16.67], [14.26, 8.89, 17.25], [13.18, 10.58, 17.83], [11.86, 6.65, 18.19], [10.55, 8.46, 18.98], [12.11, 10.14, 19.54], [13.18, 6.33, 20.14], [9.24, 8.12, 20.91], [13.23, 9.72, 21.23], [11.66, 5.88, 21.89], [10.61, 7.62, 22.4], [11.92, 9.2, 22.72], [8.22, 5.72, 24.04], [10.05, 7.3, 24.29], [13.29, 8.58, 24.49], [3.23, 0.33, 46.33], [5.67, 0.31, 46.6], [0.8, 0.34, 46.6], [5.87, 2.16, 44.86], [3.22, 2.17, 44.73], [8.52, 9.48, 44.73], [11.14, 9.49, 44.83], [0.68, 0.29, 42.99], [5.79, 0.36, 43.0], [3.23, 0.32, 42.89], [5.87, 2.16, 41.11], [8.44, 9.53, 41.06], [3.3, 2.11, 41.06], [3.23, 3.99, 39.32], [5.87, 0.38, 39.27], [0.6, 0.28, 39.27], [3.24, 0.33, 39.22], [3.3, 2.21, 37.48], [8.44, 9.44, 37.48], [5.87, 2.16, 37.43], [3.23, 3.99, 35.59], [0.53, 0.28, 35.54], [5.93, 0.37, 35.54], [11.15, 2.16, 33.8], [8.51, 9.44, 33.75], [3.23, 2.21, 33.75], [5.87, 9.48, 33.7], [5.94, 0.27, 31.96], [0.53, 0.38, 31.96], [3.23, 3.99, 31.91], [11.15, 2.16, 30.14], [3.17, 2.17, 30.12], [8.58, 9.42, 30.02], [3.34, 0.35, 28.34], [0.71, 0.34, 28.28], [5.89, 0.23, 28.17], [8.38, 7.67, 28.13], [8.51, 9.61, 26.49], [3.47, 2.21, 26.62], [11.04, 9.39, 26.44], [8.51, 3.99, 46.33], [10.94, 3.98, 46.6], [6.07, 4.0, 46.6], [11.14, 5.82, 44.86], [8.49, 5.83, 44.73], [8.52, 2.15, 44.73], [11.14, 2.16, 44.83], [5.95, 3.95, 42.99], [11.06, 4.03, 43.0], [8.51, 3.99, 42.89], [11.14, 5.82, 41.11], [8.44, 2.21, 41.06], [8.57, 5.77, 41.06], [8.51, 7.65, 39.32], [11.14, 4.04, 39.27], [5.87, 3.94, 39.27], [8.51, 3.99, 39.22], [8.57, 5.87, 37.48], [8.44, 2.11, 37.48], [11.14, 5.82, 37.43], [8.51, 7.65, 35.59], [5.8, 3.94, 35.54], [11.21, 4.04, 35.54], [5.87, 5.82, 33.8], [8.51, 2.11, 33.75], [8.51, 5.87, 33.75], [5.87, 2.16, 33.7], [11.21, 3.94, 31.96], [5.8, 4.04, 31.96], [8.51, 7.65, 31.91], [5.86, 5.83, 30.11], [8.42, 5.89, 29.96], [8.58, 2.11, 29.98], [8.53, 4.01, 28.21], [5.88, 4.05, 28.26], [11.2, 4.0, 28.33], [8.57, 0.31, 28.17], [8.95, 2.2, 26.49], [8.11, 5.73, 26.34], [11.44, 2.18, 26.67], [13.78, 7.65, 46.33], [5.67, 7.64, 46.6], [11.34, 7.67, 46.6], [5.87, 9.49, 44.86], [13.76, 9.49, 44.73], [3.24, 5.81, 44.73], [5.87, 5.82, 44.83], [11.22, 7.61, 42.99], [5.79, 7.69, 43.0], [13.78, 7.65, 42.89], [5.87, 9.48, 41.11], [3.17, 5.87, 41.06], [13.84, 9.43, 41.06], [8.51, 0.33, 39.32], [5.87, 7.7, 39.27], [11.14, 7.6, 39.27], [13.78, 7.65, 39.22], [13.84, 9.53, 37.48], [3.17, 5.77, 37.48], [5.87, 9.48, 37.43], [8.51, 0.33, 35.59], [11.08, 7.6, 35.54], [5.93, 7.7, 35.54], [11.15, 9.48, 33.8], [3.23, 5.77, 33.75], [13.78, 9.53, 33.75], [11.14, 5.82, 33.7], [5.94, 7.6, 31.96], [11.08, 7.7, 31.96], [8.51, 0.32, 31.91], [11.14, 9.48, 30.09], [13.69, 9.51, 30.0], [3.31, 5.84, 30.12], [13.66, 7.61, 28.25], [11.05, 7.66, 28.19], [5.75, 7.64, 28.21], [3.29, 4.02, 28.35], [3.13, 5.74, 26.56], [13.55, 9.46, 26.46], [5.64, 5.86, 26.52]], "relaxed_positions_A": [[3.92, 0.52, 7.16], [2.93, 1.99, 8.04], [3.73, 3.81, 7.85], [10.54, 10.91, 8.57], [1.24, 1.63, 8.97], [5.22, 3.47, 9.7], [6.84, 5.07, 10.33], [2.64, 1.29, 10.86], [3.95, 3.1, 11.68], [2.63, 4.66, 12.05], [1.08, 0.86, 12.62], [5.27, 2.55, 13.2], [6.59, 4.12, 13.56], [2.64, 0.44, 14.36], [4.2, 2.13, 14.93], [2.64, 3.82, 15.51], [1.32, 0.13, 16.3], [5.27, 1.7, 16.67], [6.35, 3.39, 17.25], [5.27, 5.08, 17.83], [3.96, 1.16, 18.19], [2.64, 2.97, 18.98], [4.2, 4.67, 19.59], [5.22, 0.79, 20.16], [11.8, 2.67, 20.88], [5.26, 4.2, 21.35], [3.62, 0.42, 21.87], [2.49, 2.14, 22.41], [3.87, 3.63, 22.89], [0.05, 0.03, 23.23], [1.54, 1.54, 24.15], [4.73, 2.38, 24.78], [6.56, 6.02, 7.16], [5.56, 7.49, 8.04], [6.36, 9.31, 7.85], [7.9, 5.41, 8.57], [3.87, 7.13, 8.97], [7.85, 8.97, 9.7], [9.48, 10.56, 10.33], [5.28, 6.79, 10.86], [6.59, 8.59, 11.68], [5.27, 10.15, 12.05], [3.71, 6.36, 12.62], [7.91, 8.05, 13.2], [9.23, 9.62, 13.56], [5.27, 5.93, 14.36], [6.83, 7.62, 14.93], [5.27, 9.31, 15.51], [3.96, 5.62, 16.3], [7.91, 7.2, 16.67], [8.99, 8.89, 17.25], [7.91, 10.58, 17.83], [6.59, 6.65, 18.19], [5.27, 8.46, 18.98], [6.83, 10.14, 19.56], [7.87, 6.31, 20.16], [4.0, 8.12, 20.9], [7.92, 9.69, 21.27], [6.45, 5.83, 21.99], [5.34, 7.54, 22.4], [6.64, 9.12, 22.8], [2.82, 5.68, 23.5], [4.52, 7.15, 24.2], [8.19, 8.72, 24.51], [9.19, 0.52, 7.16], [8.2, 1.99, 8.04], [9.0, 3.81, 7.85], [5.27, 10.91, 8.57], [6.51, 1.63, 8.97], [10.49, 3.47, 9.7], [12.11, 5.07, 10.33], [7.91, 1.29, 10.86], [9.23, 3.1, 11.68], [7.91, 4.66, 12.05], [6.35, 0.86, 12.62], [10.55, 2.55, 13.2], [11.86, 4.12, 13.56], [7.91, 0.44, 14.36], [9.47, 2.13, 14.93], [7.91, 3.82, 15.51], [6.59, 0.13, 16.3], [10.55, 1.7, 16.67], [11.62, 3.39, 17.25], [10.55, 5.08, 17.83], [9.23, 1.16, 18.19], [7.91, 2.97, 18.98], [9.46, 4.66, 19.57], [10.52, 0.82, 20.16], [6.5, 2.64, 20.86], [10.5, 4.23, 21.32], [8.88, 0.47, 21.83], [7.67, 2.15, 22.44], [9.07, 3.74, 22.82], [5.39, 0.15, 23.29], [6.87, 1.65, 24.25], [9.89, 2.28, 24.44], [11.83, 6.02, 7.16], [10.84, 7.49, 8.04], [11.64, 9.31, 7.85], [2.63, 5.41, 8.57], [9.15, 7.13, 8.97], [13.13, 8.97, 9.7], [14.75, 10.56, 10.33], [10.55, 6.79, 10.86], [11.86, 8.59, 11.68], [10.54, 10.15, 12.05], [8.99, 6.36, 12.62], [13.18, 8.05, 13.2], [14.5, 9.62, 13.56], [10.55, 5.93, 14.36], [12.11, 7.62, 14.93], [10.55, 9.31, 15.51], [9.23, 5.62, 16.3], [13.18, 7.2, 16.67], [14.26, 8.89, 17.25], [13.18, 10.58, 17.83], [11.86, 6.65, 18.19], [10.55, 8.46, 18.98], [12.11, 10.14, 19.54], [13.17, 6.33, 20.15], [9.24, 8.12, 20.91], [13.23, 9.72, 21.22], [11.65, 5.88, 21.9], [10.6, 7.62, 22.4], [11.92, 9.2, 22.71], [8.16, 5.73, 24.06], [10.03, 7.31, 24.29], [13.32, 8.66, 24.48], [3.23, 0.34, 46.33], [5.67, 0.32, 46.61], [0.8, 0.35, 46.6], [5.87, 2.17, 44.86], [3.22, 2.18, 44.73], [8.52, 9.49, 44.74], [11.14, 9.5, 44.83], [0.68, 0.29, 43.0], [5.79, 0.37, 43.0], [3.23, 0.33, 42.89], [5.87, 2.17, 41.11], [8.44, 9.54, 41.06], [3.3, 2.11, 41.07], [3.24, 4.0, 39.33], [5.87, 0.38, 39.28], [0.6, 0.28, 39.28], [3.24, 0.33, 39.23], [3.3, 2.22, 37.49], [8.44, 9.45, 37.49], [5.87, 2.17, 37.44], [3.23, 4.0, 35.59], [0.53, 0.29, 35.55], [5.94, 0.38, 35.54], [11.15, 2.16, 33.81], [8.51, 9.44, 33.76], [3.24, 2.21, 33.76], [5.87, 9.49, 33.71], [5.94, 0.28, 31.97], [0.53, 0.38, 31.97], [3.24, 4.0, 31.92], [11.16, 2.17, 30.13], [3.17, 2.17, 30.14], [8.58, 9.43, 30.03], [3.35, 0.36, 28.33], [0.71, 0.35, 28.29], [5.9, 0.23, 28.17], [8.38, 7.67, 28.15], [8.48, 9.61, 26.51], [3.48, 2.22, 26.63], [11.03, 9.37, 26.4], [8.51, 4.0, 46.33], [10.94, 3.98, 46.61], [6.07, 4.01, 46.6], [11.14, 5.83, 44.86], [8.49, 5.84, 44.73], [8.52, 2.16, 44.74], [11.14, 2.17, 44.83], [5.95, 3.96, 43.0], [11.06, 4.04, 43.0], [8.51, 4.0, 42.89], [11.15, 5.83, 41.11], [8.44, 2.22, 41.06], [8.57, 5.78, 41.07], [8.51, 7.66, 39.33], [11.14, 4.05, 39.28], [5.87, 3.95, 39.28], [8.51, 4.0, 39.23], [8.57, 5.88, 37.49], [8.44, 2.12, 37.49], [11.14, 5.83, 37.44], [8.51, 7.66, 35.59], [5.81, 3.95, 35.55], [11.21, 4.04, 35.54], [5.87, 5.83, 33.81], [8.51, 2.12, 33.76], [8.51, 5.88, 33.76], [5.87, 2.16, 33.71], [11.21, 3.94, 31.97], [5.81, 4.05, 31.97], [8.51, 7.66, 31.92], [5.87, 5.83, 30.1], [8.43, 5.89, 29.99], [8.58, 2.11, 30.0], [8.54, 4.01, 28.21], [5.89, 4.05, 28.26], [11.2, 4.01, 28.34], [8.57, 0.33, 28.16], [8.96, 2.22, 26.48], [8.14, 5.75, 26.37], [11.44, 2.19, 26.66], [13.78, 7.66, 46.33], [5.67, 7.65, 46.61], [11.35, 7.68, 46.6], [5.87, 9.49, 44.86], [13.76, 9.5, 44.73], [3.25, 5.82, 44.74], [5.87, 5.83, 44.83], [11.23, 7.62, 43.0], [5.79, 7.7, 43.0], [13.78, 7.66, 42.89], [5.87, 9.49, 41.11], [3.17, 5.88, 41.06], [13.85, 9.44, 41.07], [8.51, 0.33, 39.33], [5.87, 7.71, 39.28], [11.15, 7.61, 39.28], [13.78, 7.66, 39.23], [13.85, 9.54, 37.49], [3.17, 5.78, 37.49], [5.87, 9.49, 37.44], [8.51, 0.34, 35.59], [11.08, 7.61, 35.55], [5.94, 7.71, 35.54], [11.15, 9.49, 33.81], [3.24, 5.78, 33.76], [13.78, 9.54, 33.76], [11.15, 5.83, 33.71], [5.94, 7.61, 31.97], [11.08, 7.71, 31.97], [8.51, 0.33, 31.92], [11.14, 9.49, 30.07], [13.7, 9.53, 30.01], [3.32, 5.84, 30.14], [13.67, 7.6, 28.27], [11.05, 7.67, 28.19], [5.76, 7.63, 28.21], [3.3, 4.02, 28.35], [3.14, 5.76, 26.59], [13.55, 9.46, 26.48], [5.66, 5.86, 26.49]], "largest_force_eV_per_A": 0.063}, "notes_on_the_results": {"warnings": ["The joined cell has rearranged, moving an atom of Cu in CuBSe₂ by 1.3 Å, and another search could end elsewhere."]}, "run_times": ["structure search with the learned potential PET-MAD and D3 (248 atoms): 756 s on 16 vCPUs (AMD EPYC).", "r²SCAN+rVV10 potentials and edges of a bulk crystal in our DFT code, 2 runs (8 to 20 atoms): 6 to 9 s each on 16 vCPUs (AMD EPYC).", "HSE06 band edges of a bulk crystal in our DFT code (8 atoms): 15 s on 16 vCPUs (AMD EPYC).", "HSE06 band edges of a bulk crystal in our DFT code (20 atoms): 10 s on 60 vCPUs (AMD EPYC).", "r²SCAN+rVV10 relaxation of a slab in our DFT code, 5 runs (120 to 248 atoms): 60 to 761 s each on 16 vCPUs (AMD EPYC).", "r²SCAN+rVV10 single point of a slab in our DFT code, 5 runs (120 to 248 atoms): 47 to 604 s each on 16 vCPUs (AMD EPYC)."]}